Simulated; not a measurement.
{"formula": "Ca2Ir2Si2B", "space_group": "C2/m", "property": "Bader charges", "method": {"name": "r²SCAN, with Bader's analysis of the density", "program": "our DFT code", "known_error": "In our tests on over 100 crystals, our DFT code's and VASP's mean charges of an element differed by 0.01 e in the median, and by about 0.3 e at most, in perchlorates, where our DFT code's match a calculation with all the electrons."}, "notes": ["A Bader charge is not an oxidation state: in a salt it's usually smaller, and in an alloy it also counts how the atoms share the space.", "Our own script averages the atoms' charges, and gives any maximum of the density on a bond between two like atoms of a non-metal or metalloid to those atoms.", "Electrons between the atoms, as in an electride, count as an atom's unless the density has a maximum there.", "The values leave out spin–orbit coupling."], "caution": "The crystal's structure or ground state is in some doubt; see the notes after the results.", "structure": {"cell": {"a": 11.144, "b": 4.167, "c": 7.121, "beta": 131.45}, "sites": [["Ca", "4i", 0.4309, 0, 0.696], ["Ir", "4i", 0.2093, 0, 0.1004], ["Si", "4i", 0.1513, 0, 0.711], ["B", "2a", 0, 0, 0]], "relaxed_in": "r²SCAN", "starting_structure": "a guess, made by putting other elements into a known structure and scaling its cell"}, "values": {"mean_charges_e": {"Ca": 1.41, "Ir": -1.78, "Si": 0.34, "B": 0.08}, "mean_basin_volumes_Å3": {"Ca": 13.2, "Ir": 26.1, "Si": 17.2, "B": 10.9}}, "ground_state": {"method": "r²SCAN", "program": "our DFT code", "energy_above_hull_meV_per_atom": 0, "magnetic_order": "none"}, "notes_on_the_results": {"notes": ["The remaining notes are on the crystal's structure and ground state.", "The crystal's relaxation moved far from the starting structure."]}, "run_times": {"this_property": ["Our DFT code, r²SCAN single point with Bader charges (7 atoms, 720 k-points): 10 s on 16 vCPUs (AMD EPYC)."]}}